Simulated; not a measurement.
{"material": "Pm-3n V₃Ge(110) on Cmc2₁ Si₂N₂O(110)", "family": "metals on semiconductors and insulators", "design": {"substrate": "Si2N2O", "film": "V3Ge", "fit": 1}, "method": "One abrupt interface between two stoichiometric slabs in vacuum, at 0 K, with the film strained to the substrate. Indices are on the axes of each space group's standard setting. Each crystal was relaxed beforehand in r²SCAN+rVV10 in VASP. The learned potential PET-MAD ranked its faces and endings, and with D3 chose the arrangement, and but for magnetic metals and some other magnets set the film's thinning and inner displacements and each slab's far face, which DFT holds as they are. r²SCAN+rVV10 in our DFT code (PAW, 480 eV, dipole correction) relaxed up to 6 Å on each side of the interface, and the same atoms of each slab alone, for up to three pairs of endings. The values are those of the pair with the highest work of separation less the cost of its two cuts, which is the potential's less what the bare slabs gain in DFT. Band edges are those of the unstrained bulk crystals in HSE06, plus any spin–orbit shift from r²SCAN in VASP, lined up by the atoms' potentials in each slab's middle, and followed to the interface along any field there.", "check_against_measurements": {"summary": "The barriers were compared with published measurements on 249 pairs, whatever face was measured and with a pair's two barriers related by its measured gap, and were 0.45 eV off for electrons and 0.53 for holes (root mean square), with the largest misses on wide gaps. Their differences between two substrates under one metal beat predicting none, though for electrons only narrowly without the gaps of over 5 eV, but those between two metals on one substrate didn't: they were 0.44 eV off against 0.38, though 70% of those measured at 0.2 eV or more had the right sign. The works were compared with those of 62 pairs, mostly from liquid drops on ceramics or glass and then raised by 28% (the median by which the solid metals' calculated surface energies exceed their liquids' measured surface tensions), and were 0.76 J/m² too high on average, most of all on nitrides, SiC and diamond, and their differences were worse than predicting none (1.04 against 0.54 J/m²). The dipole is unchecked. Where two metals' barriers were calculated to differ by 0.65 eV or more, the measured difference was typically a third of that, so a ranking of metals is the calculation's, and may not hold in real contacts. The 25 electron barriers that were calculated at 0.6 eV or less, with 1.5 eV or more for holes, were 0.5 eV too low on average. About a fifth of the library was added after this comparison: most of its magnets, ordered alloys and semimetals, every crystal of over 24 atoms, and those with Pr, Nd or a noble gas. Eleven electron barriers with those metals, seven of them Cr's, were then 0.77 eV off, or 0.43 without Cr on BN, which was 2.2 eV too low. Three more were stopped unfinished.", "properties": {"electron barrier": {"bar": "missed, with an error in a change of substrate of 0.63 eV, against a bar of 0.40 and 1.31 for predicting no change", "least_change_taken_as_resolved": "0.65 eV"}, "hole barrier": {"bar": "missed, with an error in a change of substrate of 0.80 eV, against a bar of 0.40 and 1.71 for predicting no change", "least_change_taken_as_resolved": "0.8 eV"}}, "failed": {"a barrier's change between two metals on one substrate": "an error of 0.44 eV, against a bar of 0.40 and 0.38 for predicting no change", "work of separation": "an error in a change of 1.04 J/m², against a bar of 0.45 and 0.54 for predicting no change"}}, "known_limit": "Against measurements of liquid metals on crystals with a gap, this method's works of separation did worse than predicting no change. They are those of ideal, clean faces, and can be many times the measured ones, above all on diamond, SiC and nitrides.", "warnings": ["V₃Ge is taken to have no magnetic order, and so has no spin here, whether or not r²SCAN would give it a moment.", "Nothing tests how far the two crystals would react in time, or whether this interface could be grown. Other faces, endings or oxygen contents can give very different values."], "substrate": {"formula": "Si2N2O", "space_group": "Cmc2_1", "lattice_lengths_A": [8.874, 5.489, 4.849], "face": "(110)", "cells_in_the_ending": 1, "outer_planes_before_relaxing": "SiN, O at 0.6 Å, N at 1.2 Å, Si₂ at 1.6 Å", "on_the_relaxed_bare_face": "each element's outermost atom lies at a depth of 0.0 Å for N, 0.4 Å for Si and 0.5 Å for O", "hse06_gap_eV": 6.65, "r2scan_rvv10_gap_without_spin_orbit_coupling_eV": 5.54, "spin_orbit_coupling_included": false, "bare_ionisation_energy_eV": 7.83, "bare_electron_affinity_eV": 1.17}, "film": {"formula": "V3Ge", "space_group": "Pm-3n", "lattice_lengths_A": [4.73, 4.73, 4.73], "face": "(110)", "cells_in_the_ending": 1, "outer_planes_before_relaxing": "V₂, V₂ at 0.8 Å, V₂ at 1.7 Å, Ge₂ at 2.5 Å", "on_the_relaxed_bare_face": "each element's outermost atom lies at a depth of 0.0 Å for V and 2.4 Å for Ge", "note": "The lattice lengths are the unstrained crystal's, and the bare levels the strained film's.", "bare_work_function_eV": 3.72}, "fit": "3 cells of V₃Ge(110) on 4 of Si₂N₂O(110), with [001] along [001], in 101.2 Å² and 256 atoms; the film is strained by +4.0% and +2.5% in the plane and −2.8% along its normal", "values": {"electron_barrier_eV": 3.26, "hole_barrier_eV": 3.39, "work_of_separation_J_per_m2": 3.13, "shortest_distance_across_A": 1.81, "interface_dipole_eV": -0.72}, "standard_errors": {}, "definitions": {"electron_barrier_eV": "The substrate's conduction edge less the Fermi level.", "hole_barrier_eV": "The Fermi level less the substrate's valence edge.", "work_of_separation_J_per_m2": "The energy to part the interface into two relaxed slabs, with the film still strained.", "shortest_distance_across_A": "The shortest distance between an atom of the substrate and one of the film.", "interface_dipole_eV": "How far joining raises the film's levels against the substrate's, from where a common vacuum level puts them."}, "search": ["the learned potential PET-MAD, with D3's dispersion, relaxed 32 placings of 3 pairs of endings, and has a work of separation of 3.34 J/m² for this one", "Si₂N₂O ends, before relaxing and in one cell of its face, in SiN, O at 0.6 Å, N at 1.2 Å, Si₂ at 1.6 Å", "V₃Ge ends, before relaxing and in one cell of its face, in V₂, V₂ at 0.8 Å, V₂ at 1.7 Å, Ge₂ at 2.5 Å"], "other_endings": ["in the same DFT with V₃Ge ending in Ge, V₂ at 0.8 Å, V₂ at 1.7 Å, V₂ at 2.5 Å (the cut goes through a plane of Ge₂, and leaves it partly filled, with Ge), which ranks 1.07 J/m² behind: electron barrier 3.47 eV, hole barrier 3.18 eV, dipole +0.05 eV and work of separation 2.07 J/m², with a bare work function of 4.69 eV for V₃Ge and V–N nearest across (its joined cell's furthest atom, of Ge, moved 0.75 Å)"], "bonding": "shortest distance across 1.81 Å (V–N, the film's atom first); contacts within 1.17 times their covalent radii and 0.7 Å of both atoms' shortest: V–N 6.9 per nm² at 1.81–2.29 Å, V–O 4.0 per nm² at 2.06–2.41 Å, V–Si 13.8 per nm² at 2.38–2.96 Å", "structure": {"cell_A": [[4.849, 0.0, 0.0], [0.0, 20.87, 0.0], [0.0, 0.0, 44.8]], "symbols": "N Si O N Si Si N O Si N N Si O N Si Si N O Si N N Si O N Si Si N O Si N N Si O N Si Si N O Si N N Si O N Si Si N O Si N N Si O N Si Si N O Si N N Si O N Si Si N O Si N N Si O N Si Si N O Si N N Si O N Si Si N O Si N N Si O N Si Si N O Si N N Si O N Si Si N O Si N N Si O N Si Si N O Si N N Si O N Si Si N O Si N N Si O N Si Si N O Si N N Si O N Si Si N O Si N N Si O N Si Si N O Si N Ge Ge V V V V V V Ge Ge V V V V V V Ge Ge V V V V V V Ge Ge V V V V V V Ge Ge V V V V V V Ge Ge V V V V V V Ge Ge V V V V V V Ge Ge V V V V V V Ge Ge V V V V V V Ge Ge V V V V V V Ge Ge V V V V V V Ge Ge V V V V V V", "substrate_atoms": 160, "positions_from_the_learned_potential_A": [[0.73, 2.26, 7.27], [2.23, 2.62, 7.69], [2.81, 4.1, 7.8], [3.18, 1.46, 8.43], [0.03, 1.68, 8.67], [2.43, 5.22, 8.95], [0.75, 0.19, 9.24], [0.22, 2.77, 9.9], [4.85, 4.31, 10.35], [3.17, 4.71, 10.41], [0.75, 4.51, 11.89], [2.42, 4.88, 11.96], [2.68, 1.17, 12.49], [3.17, 3.77, 13.05], [4.85, 4.01, 13.36], [2.42, 2.33, 13.6], [0.75, 2.56, 13.92], [0.25, 5.16, 14.48], [4.85, 1.45, 15.01], [3.17, 1.84, 15.08], [0.75, 1.61, 16.55], [2.42, 1.99, 16.62], [2.68, 3.5, 17.15], [3.17, 0.89, 17.72], [4.85, 1.12, 18.03], [2.42, 4.66, 18.27], [0.75, 4.89, 18.59], [0.25, 2.27, 19.15], [0.01, 3.79, 19.66], [3.2, 4.2, 19.73], [0.8, 3.97, 21.17], [2.46, 4.39, 21.26], [2.66, 0.65, 21.64], [3.24, 3.27, 22.31], [0.06, 3.43, 22.6], [2.52, 1.78, 22.79], [0.88, 2.06, 23.21], [0.35, 4.59, 23.76], [0.22, 1.03, 24.47], [3.35, 1.24, 24.13], [0.73, 7.48, 7.27], [2.23, 7.84, 7.69], [2.81, 9.32, 7.8], [3.18, 6.68, 8.43], [0.03, 6.9, 8.67], [2.43, 10.44, 8.95], [0.75, 5.41, 9.24], [0.22, 7.99, 9.9], [4.85, 9.53, 10.35], [3.17, 9.93, 10.41], [0.75, 9.72, 11.89], [2.42, 10.1, 11.96], [2.68, 6.39, 12.49], [3.17, 8.99, 13.05], [4.85, 9.22, 13.36], [2.42, 7.55, 13.6], [0.75, 7.78, 13.92], [0.25, 10.38, 14.48], [4.85, 6.67, 15.01], [3.17, 7.06, 15.08], [0.75, 6.82, 16.55], [2.42, 7.21, 16.62], [2.68, 8.72, 17.15], [3.17, 6.1, 17.72], [4.85, 6.34, 18.03], [2.42, 9.88, 18.27], [0.75, 10.11, 18.59], [0.25, 7.49, 19.15], [4.84, 9.0, 19.66], [3.17, 9.39, 19.75], [0.73, 9.19, 21.22], [2.4, 9.6, 21.27], [2.66, 5.9, 21.82], [3.14, 8.52, 22.4], [4.83, 8.68, 22.66], [2.41, 7.04, 22.96], [0.73, 7.25, 23.25], [0.2, 9.77, 23.94], [0.01, 6.15, 24.43], [3.2, 6.61, 24.41], [0.73, 12.69, 7.27], [2.23, 13.06, 7.69], [2.81, 14.54, 7.8], [3.18, 11.9, 8.43], [0.03, 12.12, 8.67], [2.43, 15.66, 8.95], [0.75, 10.62, 9.24], [0.22, 13.2, 9.9], [4.85, 14.75, 10.35], [3.17, 15.14, 10.41], [0.75, 14.94, 11.89], [2.42, 15.31, 11.96], [2.68, 11.61, 12.49], [3.17, 14.21, 13.05], [4.85, 14.44, 13.36], [2.42, 12.76, 13.6], [0.75, 12.99, 13.92], [0.25, 15.59, 14.48], [4.85, 11.89, 15.01], [3.17, 12.28, 15.08], [0.75, 12.04, 16.55], [2.42, 12.43, 16.62], [2.68, 13.94, 17.15], [3.17, 11.32, 17.72], [4.85, 11.55, 18.03], [2.42, 15.09, 18.27], [0.75, 15.32, 18.59], [0.25, 12.71, 19.15], [4.81, 14.22, 19.66], [3.14, 14.59, 19.76], [0.67, 14.36, 21.2], [2.34, 14.77, 21.28], [2.55, 11.14, 21.75], [3.02, 13.71, 22.46], [4.73, 13.87, 22.66], [2.22, 12.22, 22.93], [0.52, 12.39, 23.21], [0.29, 15.07, 23.69], [4.59, 11.43, 24.52], [2.88, 11.61, 24.4], [0.73, 17.91, 7.27], [2.23, 18.27, 7.69], [2.81, 19.76, 7.8], [3.18, 17.11, 8.43], [0.03, 17.34, 8.67], [2.43, 0.01, 8.95], [0.75, 15.84, 9.24], [0.22, 18.42, 9.9], [4.85, 19.97, 10.35], [3.17, 20.36, 10.41], [0.75, 20.16, 11.89], [2.42, 20.53, 11.96], [2.68, 16.83, 12.49], [3.17, 19.43, 13.05], [4.85, 19.66, 13.36], [2.42, 17.98, 13.6], [0.75, 18.21, 13.92], [0.25, 20.81, 14.48], [4.85, 17.11, 15.01], [3.17, 17.49, 15.08], [0.75, 17.26, 16.55], [2.42, 17.64, 16.62], [2.68, 19.16, 17.15], [3.17, 16.54, 17.72], [4.85, 16.77, 18.03], [2.42, 20.31, 18.27], [0.75, 20.54, 18.59], [0.25, 17.92, 19.15], [0.02, 19.42, 19.71], [3.19, 19.77, 19.74], [0.8, 19.54, 21.28], [2.48, 19.95, 21.29], [2.59, 16.32, 21.75], [3.27, 18.9, 22.45], [0.1, 19.14, 22.82], [2.52, 17.4, 22.94], [0.91, 17.73, 23.51], [0.42, 20.28, 23.99], [0.11, 16.46, 24.54], [3.25, 16.83, 24.41], [3.88, 18.23, 37.53], [1.46, 14.63, 37.53], [1.46, 12.03, 36.9], [3.88, 13.88, 36.89], [0.25, 16.43, 36.03], [2.67, 16.42, 36.03], [1.46, 13.71, 35.19], [3.88, 12.19, 35.19], [3.88, 14.69, 34.41], [1.46, 18.16, 34.42], [1.46, 15.59, 33.68], [3.89, 17.26, 33.68], [0.25, 12.95, 32.8], [2.68, 12.94, 32.8], [1.46, 17.27, 31.97], [3.89, 15.57, 31.97], [3.89, 18.16, 31.19], [1.46, 14.68, 31.19], [1.47, 12.13, 30.41], [3.89, 13.8, 30.39], [0.21, 16.4, 29.56], [2.64, 16.43, 29.54], [1.43, 13.82, 28.64], [4.01, 12.08, 28.71], [3.82, 14.66, 27.95], [1.34, 18.16, 28.02], [1.21, 15.76, 26.93], [3.81, 17.21, 26.91], [0.36, 12.91, 26.49], [2.84, 12.65, 26.19], [1.83, 17.81, 25.58], [2.95, 15.18, 25.62], [3.88, 11.27, 37.53], [1.46, 7.67, 37.53], [1.46, 5.08, 36.9], [3.88, 6.92, 36.89], [0.25, 9.47, 36.03], [2.67, 9.47, 36.03], [1.46, 6.75, 35.19], [3.88, 5.23, 35.19], [3.88, 7.74, 34.41], [1.46, 11.2, 34.42], [1.46, 8.64, 33.68], [3.89, 10.3, 33.68], [0.25, 5.99, 32.8], [2.68, 5.99, 32.8], [1.46, 10.32, 31.97], [3.89, 8.62, 31.97], [3.89, 11.21, 31.19], [1.46, 7.73, 31.19], [1.45, 5.14, 30.45], [3.91, 6.84, 30.44], [0.32, 9.5, 29.6], [2.74, 9.45, 29.61], [1.56, 6.89, 28.78], [3.88, 5.11, 28.76], [3.94, 7.77, 28.03], [1.59, 11.17, 28.01], [1.58, 8.65, 27.14], [4.05, 10.21, 27.1], [0.4, 6.03, 26.75], [2.76, 6.06, 26.25], [1.71, 10.36, 25.57], [4.41, 8.46, 25.56], [3.88, 4.31, 37.53], [1.46, 0.72, 37.53], [1.46, 18.99, 36.9], [3.88, 20.83, 36.89], [0.25, 2.51, 36.03], [2.67, 2.51, 36.03], [1.46, 20.67, 35.19], [3.88, 19.14, 35.19], [3.88, 0.78, 34.41], [1.46, 4.25, 34.42], [1.46, 1.68, 33.68], [3.89, 3.35, 33.68], [0.25, 19.9, 32.8], [2.68, 19.9, 32.8], [1.46, 3.36, 31.97], [3.89, 1.66, 31.97], [3.89, 4.25, 31.19], [1.46, 0.77, 31.19], [1.45, 19.07, 30.42], [3.88, 20.71, 30.49], [0.23, 2.51, 29.63], [2.65, 2.53, 29.59], [1.43, 20.82, 28.7], [3.81, 18.98, 28.7], [3.88, 0.74, 28.17], [1.46, 4.19, 28.06], [0.97, 1.84, 26.91], [3.81, 3.46, 27.07], [0.2, 20.0, 26.36], [2.59, 19.94, 26.68], [1.06, 3.92, 25.55], [3.09, 1.42, 25.9]], "relaxed_positions_A": [[0.73, 2.26, 7.27], [2.23, 2.62, 7.69], [2.81, 4.1, 7.8], [3.18, 1.46, 8.43], [0.03, 1.68, 8.67], [2.43, 5.22, 8.95], [0.75, 0.19, 9.24], [0.22, 2.77, 9.9], [4.85, 4.31, 10.35], [3.17, 4.71, 10.41], [0.75, 4.51, 11.89], [2.42, 4.88, 11.96], [2.68, 1.17, 12.49], [3.17, 3.77, 13.05], [4.85, 4.01, 13.36], [2.42, 2.33, 13.6], [0.75, 2.56, 13.92], [0.25, 5.16, 14.48], [4.85, 1.45, 15.01], [3.17, 1.84, 15.08], [0.75, 1.61, 16.55], [2.42, 1.99, 16.62], [2.68, 3.5, 17.15], [3.17, 0.89, 17.72], [4.85, 1.12, 18.03], [2.42, 4.66, 18.27], [0.75, 4.89, 18.59], [0.25, 2.27, 19.15], [0.01, 3.79, 19.66], [3.2, 4.2, 19.73], [0.8, 3.98, 21.18], [2.46, 4.4, 21.26], [2.71, 0.65, 21.65], [3.24, 3.28, 22.31], [0.07, 3.44, 22.61], [2.53, 1.79, 22.79], [0.87, 2.03, 23.16], [0.38, 4.57, 23.79], [0.21, 1.06, 24.47], [3.36, 1.29, 24.16], [0.73, 7.48, 7.27], [2.23, 7.84, 7.69], [2.81, 9.32, 7.8], [3.18, 6.68, 8.43], [0.03, 6.9, 8.67], [2.43, 10.44, 8.95], [0.75, 5.41, 9.24], [0.22, 7.99, 9.9], [4.85, 9.53, 10.35], [3.17, 9.93, 10.41], [0.75, 9.72, 11.89], [2.42, 10.1, 11.96], [2.68, 6.39, 12.49], [3.17, 8.99, 13.05], [4.85, 9.22, 13.36], [2.42, 7.55, 13.6], [0.75, 7.78, 13.92], [0.25, 10.38, 14.48], [4.85, 6.67, 15.01], [3.17, 7.06, 15.08], [0.75, 6.82, 16.55], [2.42, 7.21, 16.62], [2.68, 8.72, 17.15], [3.17, 6.1, 17.72], [4.85, 6.34, 18.03], [2.42, 9.88, 18.27], [0.75, 10.11, 18.59], [0.25, 7.49, 19.15], [4.84, 9.0, 19.68], [3.16, 9.39, 19.75], [0.72, 9.2, 21.23], [2.39, 9.6, 21.28], [2.67, 5.91, 21.79], [3.13, 8.52, 22.42], [4.82, 8.68, 22.69], [2.4, 7.03, 22.95], [0.71, 7.24, 23.23], [0.19, 9.78, 23.97], [0.0, 6.14, 24.44], [3.17, 6.55, 24.39], [0.73, 12.69, 7.27], [2.23, 13.06, 7.69], [2.81, 14.54, 7.8], [3.18, 11.9, 8.43], [0.03, 12.12, 8.67], [2.43, 15.66, 8.95], [0.75, 10.62, 9.24], [0.22, 13.2, 9.9], [4.85, 14.75, 10.35], [3.17, 15.14, 10.41], [0.75, 14.94, 11.89], [2.42, 15.31, 11.96], [2.68, 11.61, 12.49], [3.17, 14.21, 13.05], [4.85, 14.44, 13.36], [2.42, 12.76, 13.6], [0.75, 12.99, 13.92], [0.25, 15.59, 14.48], [4.85, 11.89, 15.01], [3.17, 12.28, 15.08], [0.75, 12.04, 16.55], [2.42, 12.43, 16.62], [2.68, 13.94, 17.15], [3.17, 11.32, 17.72], [4.85, 11.55, 18.03], [2.42, 15.09, 18.27], [0.75, 15.32, 18.59], [0.25, 12.71, 19.15], [4.81, 14.22, 19.66], [3.13, 14.59, 19.75], [0.66, 14.37, 21.2], [2.33, 14.79, 21.28], [2.57, 11.15, 21.74], [3.02, 13.73, 22.46], [4.73, 13.88, 22.66], [2.22, 12.23, 22.92], [0.52, 12.39, 23.18], [0.31, 15.08, 23.68], [4.6, 11.47, 24.52], [2.88, 11.63, 24.38], [0.73, 17.91, 7.27], [2.23, 18.27, 7.69], [2.81, 19.76, 7.8], [3.18, 17.11, 8.43], [0.03, 17.34, 8.67], [2.43, 0.01, 8.95], [0.75, 15.84, 9.24], [0.22, 18.42, 9.9], [4.85, 19.97, 10.35], [3.17, 20.36, 10.41], [0.75, 20.16, 11.89], [2.42, 20.53, 11.96], [2.68, 16.83, 12.49], [3.17, 19.43, 13.05], [4.85, 19.66, 13.36], [2.42, 17.98, 13.6], [0.75, 18.21, 13.92], [0.25, 20.81, 14.48], [4.85, 17.11, 15.01], [3.17, 17.49, 15.08], [0.75, 17.26, 16.55], [2.42, 17.64, 16.62], [2.68, 19.16, 17.15], [3.17, 16.54, 17.72], [4.85, 16.77, 18.03], [2.42, 20.31, 18.27], [0.75, 20.54, 18.59], [0.25, 17.92, 19.15], [0.03, 19.43, 19.71], [3.19, 19.78, 19.74], [0.8, 19.55, 21.29], [2.48, 19.95, 21.3], [2.56, 16.35, 21.72], [3.27, 18.91, 22.46], [0.09, 19.15, 22.84], [2.51, 17.41, 22.95], [0.9, 17.74, 23.53], [0.41, 20.3, 23.99], [0.1, 16.46, 24.56], [3.24, 16.81, 24.38], [3.86, 18.23, 37.58], [1.43, 14.63, 37.58], [1.44, 12.03, 36.95], [3.86, 13.88, 36.94], [0.22, 16.43, 36.08], [2.65, 16.42, 36.08], [1.44, 13.71, 35.24], [3.86, 12.19, 35.24], [3.86, 14.69, 34.47], [1.43, 18.16, 34.47], [1.43, 15.59, 33.73], [3.86, 17.26, 33.73], [0.22, 12.95, 32.85], [2.65, 12.94, 32.85], [1.44, 17.27, 32.02], [3.86, 15.57, 32.02], [3.86, 18.16, 31.24], [1.44, 14.69, 31.24], [1.44, 12.12, 30.46], [3.87, 13.8, 30.42], [0.2, 16.41, 29.62], [2.64, 16.43, 29.6], [1.44, 13.83, 28.69], [4.0, 12.07, 28.74], [3.82, 14.67, 27.98], [1.35, 18.16, 28.07], [1.19, 15.77, 26.94], [3.83, 17.24, 26.95], [0.37, 12.89, 26.57], [2.79, 12.65, 26.26], [1.84, 17.82, 25.62], [2.89, 15.21, 25.62], [3.86, 11.27, 37.58], [1.43, 7.67, 37.58], [1.44, 5.08, 36.95], [3.86, 6.92, 36.94], [0.22, 9.47, 36.08], [2.65, 9.47, 36.08], [1.44, 6.75, 35.24], [3.86, 5.23, 35.24], [3.86, 7.74, 34.47], [1.43, 11.2, 34.47], [1.43, 8.64, 33.73], [3.86, 10.3, 33.73], [0.22, 5.99, 32.85], [2.65, 5.99, 32.85], [1.44, 10.32, 32.02], [3.86, 8.62, 32.02], [3.86, 11.21, 31.24], [1.44, 7.73, 31.24], [1.43, 5.14, 30.5], [3.89, 6.85, 30.5], [0.29, 9.5, 29.67], [2.71, 9.44, 29.68], [1.54, 6.88, 28.82], [3.82, 5.14, 28.78], [3.92, 7.78, 28.07], [1.58, 11.16, 28.08], [1.53, 8.64, 27.21], [4.01, 10.23, 27.14], [0.36, 6.03, 26.79], [2.71, 6.1, 26.26], [1.77, 10.44, 25.65], [4.46, 8.53, 25.66], [3.86, 4.31, 37.58], [1.43, 0.72, 37.58], [1.44, 18.99, 36.95], [3.86, 20.83, 36.94], [0.22, 2.51, 36.08], [2.65, 2.51, 36.08], [1.44, 20.67, 35.24], [3.86, 19.14, 35.24], [3.86, 0.78, 34.47], [1.43, 4.25, 34.47], [1.43, 1.68, 33.73], [3.86, 3.35, 33.73], [0.22, 19.9, 32.85], [2.65, 19.9, 32.85], [1.44, 3.36, 32.02], [3.86, 1.66, 32.02], [3.86, 4.25, 31.24], [1.44, 0.77, 31.24], [1.44, 19.06, 30.47], [3.85, 20.72, 30.53], [0.2, 2.51, 29.68], [2.62, 2.53, 29.64], [1.43, 20.83, 28.72], [3.81, 19.01, 28.73], [3.87, 0.75, 28.2], [1.44, 4.2, 28.11], [0.95, 1.85, 26.91], [3.82, 3.46, 27.17], [0.19, 20.0, 26.37], [2.56, 19.95, 26.72], [1.15, 3.92, 25.58], [3.04, 1.47, 25.93]], "largest_force_eV_per_A": 0.134}, "run_times": ["structure search with the learned potential PET-MAD and D3 (256 atoms): 997 s on 16 vCPUs (AMD EPYC).", "r²SCAN+rVV10 potentials and edges of a bulk crystal in our DFT code (10 atoms): 12 s on 16 vCPUs (AMD EPYC).", "HSE06 band edges of a bulk crystal in our DFT code (10 atoms): 7 s on 16 vCPUs (AMD EPYC).", "r²SCAN+rVV10 relaxation of a slab in our DFT code, 5 runs (96 to 256 atoms): 90 to 1,541 s each on 16 vCPUs (AMD EPYC).", "r²SCAN+rVV10 single point of a slab in our DFT code, 2 runs (256 atoms): 359 to 424 s each on 60 vCPUs (Intel Xeon).", "r²SCAN+rVV10 single point of a slab in our DFT code, 3 runs (96 to 160 atoms): 218 to 242 s each on 16 vCPUs (Intel Xeon)."]}